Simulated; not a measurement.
{"material": "Pm-3m NiAl(110) on Pmn2₁ Cu₃AsS₄(010)", "family": "metals on semiconductors and insulators", "design": {"substrate": "Cu3AsS4", "film": "NiAl", "fit": 1}, "method": "One abrupt interface between two stoichiometric slabs in vacuum, at 0 K, with the film strained to the substrate. Indices are on the axes of each space group's standard setting. Each crystal was relaxed beforehand in r²SCAN+rVV10 in VASP. The learned potential PET-MAD ranked its faces and endings, and with D3 chose the arrangement, and but for magnetic metals and some other magnets set the film's thinning and inner displacements and each slab's far face, which DFT holds as they are. r²SCAN+rVV10 in our DFT code (PAW, 480 eV, dipole correction) relaxed up to 6 Å on each side of the interface, and the same atoms of each slab alone, for up to three pairs of endings. The values are those of the pair with the highest work of separation less the cost of its two cuts, which is the potential's less what the bare slabs gain in DFT. Band edges are those of the unstrained bulk crystals in HSE06, plus any spin–orbit shift from r²SCAN in VASP, lined up by the atoms' potentials in each slab's middle, and followed to the interface along any field there.", "check_against_measurements": {"summary": "The barriers were compared with published measurements on 249 pairs, whatever face was measured and with a pair's two barriers related by its measured gap, and were 0.45 eV off for electrons and 0.53 for holes (root mean square), with the largest misses on wide gaps. Their differences between two substrates under one metal beat predicting none, though for electrons only narrowly without the gaps of over 5 eV, but those between two metals on one substrate didn't: they were 0.44 eV off against 0.38, though 70% of those measured at 0.2 eV or more had the right sign. The works were compared with those of 62 pairs, mostly from liquid drops on ceramics or glass and then raised by 28% (the median by which the solid metals' calculated surface energies exceed their liquids' measured surface tensions), and were 0.76 J/m² too high on average, most of all on nitrides, SiC and diamond, and their differences were worse than predicting none (1.04 against 0.54 J/m²). The dipole is unchecked. Where two metals' barriers were calculated to differ by 0.65 eV or more, the measured difference was typically a third of that, so a ranking of metals is the calculation's, and may not hold in real contacts. The 25 electron barriers that were calculated at 0.6 eV or less, with 1.5 eV or more for holes, were 0.5 eV too low on average. About a fifth of the library was added after this comparison: most of its magnets, ordered alloys and semimetals, every crystal of over 24 atoms, and those with Pr, Nd or a noble gas. Eleven electron barriers with those metals, seven of them Cr's, were then 0.77 eV off, or 0.43 without Cr on BN, which was 2.2 eV too low. Three more were stopped unfinished.", "properties": {"electron barrier": {"bar": "missed, with an error in a change of substrate of 0.63 eV, against a bar of 0.40 and 1.31 for predicting no change", "least_change_taken_as_resolved": "0.65 eV"}, "hole barrier": {"bar": "missed, with an error in a change of substrate of 0.80 eV, against a bar of 0.40 and 1.71 for predicting no change", "least_change_taken_as_resolved": "0.8 eV"}}, "failed": {"a barrier's change between two metals on one substrate": "an error of 0.44 eV, against a bar of 0.40 and 0.38 for predicting no change", "work of separation": "an error in a change of 1.04 J/m², against a bar of 0.45 and 0.54 for predicting no change"}}, "known_limit": "Against measurements of liquid metals on crystals with a gap, this method's works of separation did worse than predicting no change. They are those of ideal, clean faces, and can be many times the measured ones, above all on diamond, SiC and nitrides.", "warnings": ["Nothing tests how far the two crystals would react in time, or whether this interface could be grown. Other faces, endings or oxygen contents can give very different values."], "caution": "Some of these results are doubtful; see the notes after them.", "substrate": {"formula": "Cu3AsS4", "space_group": "Pmn2_1", "lattice_lengths_A": [7.335, 6.383, 6.107], "face": "(010)", "cells_in_the_ending": 1, "outer_planes_before_relaxing": "Cu₂S₂, CuAsS₂ at 1.1 Å", "on_the_relaxed_bare_face": "each element's outermost atom lies at a depth of 0.0 Å for S, 0.7 Å for Cu and 1.1 Å for As", "hse06_gap_eV": 0.97, "r2scan_rvv10_gap_without_spin_orbit_coupling_eV": 0.2, "spin_orbit_coupling_included": true, "bare_ionisation_energy_eV": 5.6, "bare_electron_affinity_eV": 4.63}, "film": {"formula": "NiAl", "space_group": "Pm-3m", "lattice_lengths_A": [2.857, 2.857, 2.857], "face": "(110)", "cells_in_the_ending": 1, "outer_planes_before_relaxing": "NiAl, NiAl at 2.0 Å", "on_the_relaxed_bare_face": "each element's outermost atom lies at a depth of 0.0 Å for Al and 0.2 Å for Ni", "note": "The lattice lengths are the unstrained crystal's, and the bare levels the strained film's.", "bare_work_function_eV": 4.9}, "fit": "8 cells of NiAl(110) on 2 of Cu₃AsS₄(010), with [1-1-1] along [101], in 89.6 Å² and 224 atoms; the film is strained by +0.7% and −3.7% in the plane and +0.4% along its normal", "values": {"electron_barrier_eV": 0.49, "hole_barrier_eV": 0.48, "work_of_separation_J_per_m2": 1.78, "shortest_distance_across_A": 2.2, "interface_dipole_eV": -0.22}, "standard_errors": {"electron_barrier_eV": 0.2, "hole_barrier_eV": 0.2, "interface_dipole_eV": 0.2}, "definitions": {"electron_barrier_eV": "The substrate's conduction edge less the Fermi level.", "hole_barrier_eV": "The Fermi level less the substrate's valence edge.", "work_of_separation_J_per_m2": "The energy to part the interface into two relaxed slabs, with the film still strained.", "shortest_distance_across_A": "The shortest distance between an atom of the substrate and one of the film.", "interface_dipole_eV": "How far joining raises the film's levels against the substrate's, from where a common vacuum level puts them.", "standard_errors": "Rough allowances for tied endings, a field in a slab, charge in r²SCAN's bands or a semimetal's gap on the k-mesh. They aren't statistical, and leave out the method's own error."}, "search": ["the learned potential PET-MAD, with D3's dispersion, relaxed 32 placings, and has a work of separation of 1.87 J/m² for this one", "Cu₃AsS₄ ends, before relaxing and in one cell of its face, in Cu₂S₂, CuAsS₂ at 1.1 Å", "NiAl ends, before relaxing and in one cell of its face, in NiAl, NiAl at 2.0 Å"], "other_endings": [], "bonding": "shortest distance across 2.20 Å (Ni–S, the film's atom first); contacts within 1.17 times their covalent radii and 0.7 Å of both atoms' shortest: Ni–S 8.9 per nm² at 2.20–2.48 Å, Al–S 10.0 per nm² at 2.28–2.60 Å, Ni–Cu 7.8 per nm² at 2.40–2.68 Å, Al–Cu 6.7 per nm² at 2.52–2.85 Å", "structure": {"cell_A": [[6.107, 7.335, 0.0], [-6.107, 7.335, 0.0], [0.0, 0.0, 50.4]], "symbols": "S S Cu Cu S As Cu S S Cu As S Cu Cu S S S S Cu Cu S As Cu S S Cu As S Cu Cu S S S S Cu Cu S As Cu S S Cu As S Cu Cu S S S S Cu Cu S As Cu S S Cu As S Cu Cu S S S S Cu Cu S As Cu S S Cu As S Cu Cu S S S S Cu Cu S As Cu S S Cu As S Cu Cu S S S S Cu Cu S As Cu S S Cu As S Cu Cu S S S S Cu Cu S As Cu S S Cu As S Cu Cu S S Ni Al Ni Al Ni Al Ni Al Ni Al Ni Al Ni Al Ni Al Ni Al Ni Al Ni Al Ni Al Ni Al Ni Al Ni Al Ni Al Ni Al Ni Al Ni Al Ni Al Ni Al Ni Al Ni Al Ni Al Ni Al Ni Al Ni Al Ni Al Ni Al Ni Al Ni Al Ni Al Ni Al Ni Al Ni Al Ni Al Ni Al Ni Al Ni Al Ni Al Ni Al Ni Al Ni Al Ni Al Ni Al Ni Al Ni Al Ni Al", "substrate_atoms": 128, "positions_from_the_learned_potential_A": [[0.67, 1.86, 7.17], [0.67, 5.47, 7.17], [-3.38, 9.11, 7.89], [2.73, 5.55, 7.89], [-2.28, 11.0, 8.15], [-0.03, 3.66, 8.25], [0.08, 7.33, 8.38], [-2.23, 7.33, 8.49], [0.75, 3.67, 10.37], [3.03, 3.67, 10.32], [-3.07, 7.33, 10.57], [-5.31, 7.33, 10.55], [-0.04, 9.21, 11.49], [-0.05, 12.8, 11.5], [-2.3, 9.2, 11.56], [3.8, 5.47, 11.56], [0.75, 1.84, 13.62], [0.75, 5.5, 13.62], [-3.1, 9.16, 13.68], [3.01, 5.51, 13.68], [-2.24, 11.0, 14.67], [0.0, 3.67, 14.69], [-0.01, 7.34, 14.77], [-2.27, 7.34, 14.77], [0.78, 3.67, 16.78], [3.05, 3.67, 16.79], [-3.05, 7.34, 16.86], [-5.29, 7.34, 16.89], [-0.04, 9.18, 17.88], [-0.04, 12.82, 17.88], [-2.3, 9.16, 17.93], [3.81, 5.51, 17.93], [0.75, 1.84, 20.01], [0.75, 5.5, 20.01], [-3.1, 9.16, 20.07], [3.01, 5.51, 20.07], [-2.24, 11.0, 21.05], [0.0, 3.67, 21.08], [-0.01, 7.34, 21.15], [-2.27, 7.34, 21.16], [0.78, 3.67, 23.17], [3.05, 3.67, 23.17], [-3.05, 7.34, 23.25], [-5.29, 7.34, 23.27], [-0.04, 9.18, 24.26], [-0.04, 12.82, 24.26], [-2.3, 9.16, 24.32], [3.81, 5.51, 24.32], [0.73, 1.99, 26.37], [0.71, 5.41, 26.41], [-3.12, 9.2, 26.44], [2.97, 5.35, 26.43], [-2.17, 10.95, 27.5], [0.12, 3.69, 27.77], [0.05, 7.34, 27.42], [-2.22, 7.33, 27.36], [1.71, 3.64, 30.99], [-2.6, 11.21, 29.65], [-2.97, 6.79, 29.36], [-5.05, 7.64, 29.36], [1.16, 8.67, 31.2], [0.23, 13.93, 31.14], [-1.43, 9.3, 31.19], [4.28, 5.95, 30.32], [0.67, 9.19, 7.17], [0.67, 12.8, 7.17], [2.73, 9.11, 7.89], [-3.38, 5.55, 7.89], [-2.28, 3.66, 8.15], [-0.03, 11.0, 8.25], [-6.03, 7.33, 8.38], [3.88, 7.33, 8.49], [0.75, 11.01, 10.37], [3.03, 11.0, 10.32], [3.04, 7.33, 10.57], [0.8, 7.33, 10.55], [-0.04, 1.87, 11.49], [-0.05, 5.47, 11.5], [3.81, 9.2, 11.56], [-2.3, 5.47, 11.56], [0.75, 9.17, 13.62], [0.75, 12.83, 13.62], [3.01, 9.16, 13.68], [-3.1, 5.51, 13.68], [-2.24, 3.67, 14.67], [0.0, 11.0, 14.69], [6.1, 7.34, 14.77], [3.83, 7.34, 14.77], [0.78, 11.0, 16.78], [3.05, 11.0, 16.79], [3.06, 7.34, 16.86], [0.82, 7.34, 16.89], [-0.04, 1.85, 17.88], [-0.04, 5.49, 17.88], [3.81, 9.16, 17.93], [-2.3, 5.51, 17.93], [0.75, 9.17, 20.01], [0.75, 12.83, 20.01], [3.01, 9.16, 20.07], [-3.1, 5.51, 20.07], [-2.24, 3.67, 21.05], [0.0, 11.0, 21.08], [6.1, 7.34, 21.15], [3.83, 7.34, 21.16], [0.78, 11.0, 23.17], [3.05, 11.0, 23.17], [3.06, 7.34, 23.25], [0.82, 7.34, 23.27], [-0.04, 1.85, 24.26], [-0.04, 5.49, 24.26], [3.81, 9.16, 24.32], [-2.3, 5.51, 24.32], [0.74, 9.25, 26.4], [0.76, 12.75, 26.39], [3.0, 9.26, 26.47], [-3.08, 5.4, 26.44], [-2.24, 3.67, 27.69], [0.14, 11.0, 27.72], [0.02, 0.04, 27.26], [3.87, 7.28, 27.2], [1.29, 11.29, 31.23], [-2.96, 4.37, 29.73], [3.4, 7.88, 29.26], [1.19, 7.27, 29.47], [-3.52, 8.85, 30.55], [2.0, 5.91, 31.16], [-1.02, 1.92, 31.54], [-1.45, 5.06, 31.51], [-0.8, 9.44, 43.06], [0.72, 11.28, 43.23], [1.11, 9.9, 41.08], [-1.18, 10.82, 41.13], [-0.8, 9.44, 39.1], [0.72, 11.28, 39.1], [1.11, 9.92, 37.1], [-1.19, 10.84, 37.06], [-0.8, 9.48, 35.05], [0.73, 11.29, 35.11], [1.15, 9.97, 33.19], [-1.23, 10.82, 32.97], [-3.86, 5.78, 43.06], [-2.33, 7.61, 43.23], [-1.95, 6.23, 41.08], [-4.24, 7.15, 41.13], [-3.86, 5.78, 39.1], [-2.33, 7.61, 39.1], [-1.94, 6.25, 37.1], [-4.23, 7.16, 37.08], [-3.84, 5.77, 35.06], [-2.34, 7.65, 35.12], [-2.0, 6.32, 33.24], [-4.26, 7.13, 33.0], [-1.57, 12.19, 43.06], [-0.04, 14.03, 43.23], [0.34, 12.65, 41.08], [4.16, 6.23, 41.13], [-1.56, 12.19, 39.1], [-0.04, 14.03, 39.1], [0.36, 12.66, 37.11], [4.16, 6.22, 37.06], [-1.61, 12.2, 34.94], [-0.02, 13.97, 35.1], [0.35, 12.57, 33.12], [4.1, 6.19, 32.76], [-4.62, 8.53, 43.06], [-3.09, 10.36, 43.23], [-2.71, 8.98, 41.08], [1.11, 2.57, 41.13], [-4.62, 8.53, 39.1], [-3.09, 10.36, 39.1], [-2.72, 9.01, 37.09], [1.1, 2.56, 37.06], [-4.63, 8.53, 35.0], [-3.12, 10.36, 35.04], [-2.75, 8.93, 33.11], [1.03, 2.5, 32.91], [3.78, 7.61, 43.06], [-0.8, 2.11, 43.23], [-0.42, 0.73, 41.08], [3.4, 8.99, 41.13], [3.78, 7.61, 39.1], [-0.8, 2.11, 39.1], [-0.43, 0.72, 37.09], [3.39, 8.97, 37.07], [3.78, 7.56, 35.02], [-0.82, 2.07, 35.09], [-0.4, 0.57, 33.19], [3.35, 8.94, 32.98], [0.72, 3.94, 43.06], [2.25, 5.78, 43.23], [2.63, 4.4, 41.08], [0.34, 5.32, 41.13], [0.73, 3.94, 39.1], [2.25, 5.78, 39.1], [2.62, 4.39, 37.07], [0.34, 5.3, 37.08], [0.69, 3.92, 34.99], [2.23, 5.75, 35.06], [2.56, 4.37, 33.09], [0.33, 5.39, 32.99], [3.01, 10.36, 43.06], [-1.57, 4.86, 43.23], [-1.18, 3.48, 41.08], [-3.47, 4.4, 41.13], [3.02, 10.36, 39.1], [-1.57, 4.86, 39.1], [-1.18, 3.46, 37.09], [-3.46, 4.4, 37.09], [3.04, 10.37, 35.02], [-1.56, 4.87, 35.13], [-1.2, 3.5, 33.19], [-3.39, 4.45, 32.98], [-0.04, 6.69, 43.06], [1.49, 8.53, 43.23], [1.87, 7.15, 41.08], [-0.42, 8.07, 41.13], [-0.04, 6.69, 39.1], [1.49, 8.53, 39.1], [1.87, 7.14, 37.08], [-0.42, 8.09, 37.09], [-0.05, 6.71, 35.09], [1.49, 8.56, 35.12], [1.83, 7.2, 33.2], [-0.41, 8.1, 33.05]], "relaxed_positions_A": [[0.67, 1.86, 7.17], [0.67, 5.47, 7.17], [-3.38, 9.11, 7.89], [2.73, 5.55, 7.89], [-2.28, 11.0, 8.15], [-0.03, 3.66, 8.25], [0.08, 7.33, 8.38], [-2.23, 7.33, 8.49], [0.75, 3.67, 10.37], [3.03, 3.67, 10.32], [-3.07, 7.33, 10.57], [-5.31, 7.33, 10.55], [-0.04, 9.21, 11.49], [-0.05, 12.8, 11.5], [-2.3, 9.2, 11.56], [3.8, 5.47, 11.56], [0.75, 1.84, 13.62], [0.75, 5.5, 13.62], [-3.1, 9.16, 13.68], [3.01, 5.51, 13.68], [-2.24, 11.0, 14.67], [0.0, 3.67, 14.69], [-0.01, 7.34, 14.77], [-2.27, 7.34, 14.77], [0.78, 3.67, 16.78], [3.05, 3.67, 16.79], [-3.05, 7.34, 16.86], [-5.29, 7.34, 16.89], [-0.04, 9.18, 17.88], [-0.04, 12.82, 17.88], [-2.3, 9.16, 17.93], [3.81, 5.51, 17.93], [0.75, 1.84, 20.01], [0.75, 5.5, 20.01], [-3.1, 9.16, 20.07], [3.01, 5.51, 20.07], [-2.24, 11.0, 21.05], [0.0, 3.67, 21.08], [-0.01, 7.34, 21.15], [-2.27, 7.34, 21.16], [0.78, 3.67, 23.17], [3.05, 3.67, 23.17], [-3.05, 7.34, 23.25], [-5.29, 7.34, 23.27], [-0.04, 9.18, 24.26], [-0.04, 12.82, 24.26], [-2.3, 9.16, 24.32], [3.81, 5.51, 24.32], [0.74, 2.0, 26.35], [0.72, 5.42, 26.4], [-3.11, 9.21, 26.45], [2.97, 5.37, 26.44], [-2.17, 10.96, 27.48], [0.14, 3.69, 27.77], [0.06, 7.35, 27.45], [-2.2, 7.35, 27.37], [1.74, 3.61, 31.02], [-2.67, 11.2, 29.6], [-2.99, 6.76, 29.33], [-5.06, 7.62, 29.35], [1.2, 8.63, 31.21], [0.18, 13.96, 31.13], [-1.44, 9.23, 31.2], [4.27, 5.92, 30.32], [0.67, 9.19, 7.17], [0.67, 12.8, 7.17], [2.73, 9.11, 7.89], [-3.38, 5.55, 7.89], [-2.28, 3.66, 8.15], [-0.03, 11.0, 8.25], [-6.03, 7.33, 8.38], [3.88, 7.33, 8.49], [0.75, 11.01, 10.37], [3.03, 11.0, 10.32], [3.04, 7.33, 10.57], [0.8, 7.33, 10.55], [-0.04, 1.87, 11.49], [-0.05, 5.47, 11.5], [3.81, 9.2, 11.56], [-2.3, 5.47, 11.56], [0.75, 9.17, 13.62], [0.75, 12.83, 13.62], [3.01, 9.16, 13.68], [-3.1, 5.51, 13.68], [-2.24, 3.67, 14.67], [0.0, 11.0, 14.69], [6.1, 7.34, 14.77], [3.83, 7.34, 14.77], [0.78, 11.0, 16.78], [3.05, 11.0, 16.79], [3.06, 7.34, 16.86], [0.82, 7.34, 16.89], [-0.04, 1.85, 17.88], [-0.04, 5.49, 17.88], [3.81, 9.16, 17.93], [-2.3, 5.51, 17.93], [0.75, 9.17, 20.01], [0.75, 12.83, 20.01], [3.01, 9.16, 20.07], [-3.1, 5.51, 20.07], [-2.24, 3.67, 21.05], [0.0, 11.0, 21.08], [6.1, 7.34, 21.15], [3.83, 7.34, 21.16], [0.78, 11.0, 23.17], [3.05, 11.0, 23.17], [3.06, 7.34, 23.25], [0.82, 7.34, 23.27], [-0.04, 1.85, 24.26], [-0.04, 5.49, 24.26], [3.81, 9.16, 24.32], [-2.3, 5.51, 24.32], [0.74, 9.26, 26.4], [0.77, 12.77, 26.38], [3.0, 9.27, 26.47], [-3.08, 5.43, 26.46], [-2.21, 3.67, 27.67], [0.14, 11.02, 27.72], [0.04, 0.05, 27.3], [3.9, 7.29, 27.19], [1.33, 11.24, 31.2], [-2.92, 4.3, 29.74], [3.41, 7.86, 29.25], [1.2, 7.27, 29.46], [-3.54, 8.8, 30.59], [1.98, 5.92, 31.17], [-1.03, 1.94, 31.59], [-1.4, 5.14, 31.49], [-0.82, 9.44, 43.12], [0.71, 11.27, 43.3], [1.09, 9.9, 41.15], [-1.2, 10.81, 41.2], [-0.82, 9.44, 39.17], [0.71, 11.27, 39.16], [1.1, 9.92, 37.15], [-1.2, 10.83, 37.1], [-0.81, 9.49, 35.05], [0.73, 11.3, 35.16], [1.13, 10.0, 33.19], [-1.26, 10.78, 32.96], [-3.87, 5.77, 43.12], [-2.34, 7.61, 43.3], [-1.96, 6.23, 41.15], [-4.25, 7.15, 41.2], [-3.87, 5.77, 39.17], [-2.34, 7.6, 39.16], [-1.94, 6.26, 37.15], [-4.25, 7.16, 37.12], [-3.84, 5.77, 35.09], [-2.34, 7.65, 35.16], [-2.0, 6.28, 33.27], [-4.27, 7.11, 33.0], [-1.58, 12.19, 43.12], [-0.05, 14.02, 43.3], [0.33, 12.65, 41.15], [4.15, 6.23, 41.2], [-1.58, 12.19, 39.17], [-0.05, 14.02, 39.16], [0.36, 12.66, 37.16], [4.15, 6.2, 37.1], [-1.61, 12.17, 34.95], [-0.04, 13.95, 35.13], [0.35, 12.51, 33.08], [4.09, 6.16, 32.8], [-4.63, 8.52, 43.12], [-3.11, 10.36, 43.3], [-2.72, 8.98, 41.15], [1.09, 2.56, 41.2], [-4.63, 8.52, 39.17], [-3.11, 10.36, 39.16], [-2.74, 9.01, 37.15], [1.08, 2.55, 37.1], [-4.64, 8.51, 35.03], [-3.13, 10.34, 35.09], [-2.77, 8.91, 33.15], [1.0, 2.47, 32.96], [3.76, 7.6, 43.12], [-0.82, 2.1, 43.3], [-0.43, 0.73, 41.15], [3.38, 8.98, 41.2], [3.77, 7.6, 39.17], [-0.82, 2.1, 39.16], [-0.44, 0.71, 37.13], [3.39, 8.97, 37.11], [3.77, 7.54, 35.04], [-0.83, 2.06, 35.1], [-0.41, 0.52, 33.2], [3.36, 8.96, 33.05], [0.71, 3.94, 43.12], [2.24, 5.77, 43.3], [2.62, 4.39, 41.15], [0.33, 5.31, 41.2], [0.71, 3.94, 39.17], [2.24, 5.77, 39.16], [2.61, 4.38, 37.13], [0.33, 5.3, 37.13], [0.69, 3.9, 35.02], [2.23, 5.74, 35.09], [2.55, 4.34, 33.09], [0.34, 5.39, 33.04], [3.0, 10.36, 43.12], [-1.58, 4.86, 43.3], [-1.2, 3.48, 41.15], [-3.49, 4.4, 41.2], [3.0, 10.35, 39.17], [-1.58, 4.85, 39.16], [-1.19, 3.45, 37.13], [-3.47, 4.4, 37.14], [3.03, 10.39, 35.05], [-1.55, 4.87, 35.18], [-1.22, 3.58, 33.16], [-3.41, 4.45, 32.99], [-0.05, 6.69, 43.12], [1.47, 8.52, 43.3], [1.86, 7.15, 41.15], [-0.43, 8.06, 41.2], [-0.05, 6.69, 39.17], [1.47, 8.52, 39.16], [1.87, 7.13, 37.11], [-0.43, 8.09, 37.13], [-0.05, 6.73, 35.1], [1.49, 8.57, 35.15], [1.84, 7.22, 33.23], [-0.41, 8.08, 33.06]], "largest_force_eV_per_A": 0.016}, "notes_on_the_results": {"warnings": ["The Fermi level has reached r²SCAN's own valence band, whose carriers hold it back, so the barriers are less sure. The edges are read just behind the relaxed atoms.", "The joined cell has rearranged, moving an atom of Cu in Cu₃AsS₄ by 2.6 Å, and another search could end elsewhere.", "The crystals have begun to react or mix, and the values include that. These atoms have lost at least half of their shortest bonds to their own crystal, and are bonded to the other: 1 S of Cu₃AsS₄ (from Cu to Al) and 2 S of Cu₃AsS₄ (from Cu to Ni)."]}, "run_times": ["structure search with the learned potential PET-MAD and D3 (224 atoms): 376 s on 16 vCPUs (Intel Xeon).", "r²SCAN+rVV10 potentials and edges of a bulk crystal in our DFT code (16 atoms): 9 s on 16 vCPUs (AMD EPYC).", "HSE06 band edges of a bulk crystal in our DFT code (16 atoms): 26 s on 16 vCPUs (Intel Xeon).", "r²SCAN+rVV10 relaxation of a slab in our DFT code, 3 runs (96 to 224 atoms): 131 to 1,178 s each on 16 vCPUs (Intel Xeon).", "r²SCAN+rVV10 single point of a slab in our DFT code (224 atoms): 372 s on 60 vCPUs (AMD EPYC).", "r²SCAN+rVV10 single point of a slab in our DFT code, 2 runs (96 to 128 atoms): 118 to 383 s each on 16 vCPUs (Intel Xeon)."]}